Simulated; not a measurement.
{"material": "Fm-3m KCl(100) on P4/nmm SnO(001)", "family": "junctions of semiconductors and insulators", "design": {"substrate": "SnO", "film": "KCl", "fit": 1}, "method": "One abrupt interface between two stoichiometric slabs in vacuum, at 0 K, with the film strained to the substrate. Indices are on the axes of each space group's standard setting. Each crystal was relaxed beforehand in r²SCAN+rVV10 in VASP. The learned potential PET-MAD ranked its faces and endings, and with D3 chose the arrangement, and but for magnetic metals and some other magnets set the film's thinning and inner displacements and each slab's far face, which DFT holds as they are. r²SCAN+rVV10 in our DFT code (PAW, 480 eV, dipole correction) relaxed up to 6 Å on each side of the interface, and the same atoms of each slab alone, for up to three pairs of endings. The values are those of the pair with the highest work of separation less the cost of its two cuts, which is the potential's less what the bare slabs gain in DFT. Band edges are those of the unstrained bulk crystals in HSE06, plus any spin–orbit shift from r²SCAN in VASP, lined up by the atoms' potentials in each slab's middle, and followed to the interface along any field there.", "check_against_measurements": {"summary": "The valence offsets were compared with published measurements on 103 pairs, whatever face was measured, and the conduction offsets on 40, many of them derived from measured gaps. They were 0.91 and 0.93 eV off (root mean square). Half of the valence offsets were within 0.38 eV, but 19 missed by over 1 eV, and the worst by 3.9 eV. Sorted afterwards, those with a face that is said to be made neutral by a partly filled plane, or with a warning of a field, did no better than predicting no change, and those with a gap of over 6 eV were about 1.2 eV off. The work and the dipole are unchecked. About a fifth of the library was added after this comparison: most of its magnets, ordered alloys and semimetals, every crystal of over 24 atoms, and those with Pr, Nd or a noble gas.", "properties": {"valence offset": {"bar": "missed, with a mean error in a change of 0.92 eV, against a bar of 0.35 and 1.76 for predicting no change", "least_change_taken_as_resolved": "0.95 eV"}, "conduction offset": {"bar": "missed, with a mean error in a change of 0.70 eV, against a bar of 0.35 and 1.42 for predicting no change", "least_change_taken_as_resolved": "0.95 eV"}}}, "known_limit": "Our DFT code often warns that a k-mesh, which is shifted off Γ, lacks the crystal's symmetry. For 107 bulk crystals with that warning, the HSE06 gaps were within 0.1 eV of VASP's. Its effect on the slabs is untested.", "warnings": ["Nothing tests how far the two crystals would react in time, or whether this interface could be grown. Other faces, endings or oxygen contents can give very different values."], "caution": "Some of these results are doubtful; see the notes after them.", "substrate": {"formula": "SnO", "space_group": "P4/nmm", "lattice_lengths_A": [3.797, 3.797, 4.771], "face": "(001)", "cells_in_the_ending": 1, "outer_planes_before_relaxing": "Sn, O₂ at 1.2 Å, Sn at 2.3 Å", "on_the_relaxed_bare_face": "each element's outermost atom lies at a depth of 0.0 Å for Sn and 1.2 Å for O", "hse06_gap_eV": 0.24, "r2scan_rvv10_gap_without_spin_orbit_coupling_eV": -0.01, "spin_orbit_coupling_included": true, "bare_ionisation_energy_eV": 4.36, "bare_electron_affinity_eV": 4.12}, "film": {"formula": "KCl", "space_group": "Fm-3m", "lattice_lengths_A": [6.24, 6.24, 6.24], "face": "(100)", "cells_in_the_ending": 1, "outer_planes_before_relaxing": "KCl, KCl at 3.1 Å", "on_the_relaxed_bare_face": "each element's outermost atom lies at a depth of 0.0 Å for Cl and 0.0 Å for K", "note": "The lattice lengths are the unstrained crystal's, and the bare levels the strained film's.", "hse06_gap_eV": 6.59, "r2scan_rvv10_gap_without_spin_orbit_coupling_eV": 5.81, "spin_orbit_coupling_included": false, "bare_ionisation_energy_eV": 7.05, "bare_electron_affinity_eV": 0.46}, "fit": "4 cells of KCl(100) on 5 of SnO(001), with [01-1] along [120], in 72.1 Å² and 148 atoms; the film is strained by −3.8% and −3.8% in the plane and +0.8% along its normal", "values": {"valence_offset_eV": -2.96, "conduction_offset_eV": 3.39, "work_of_separation_J_per_m2": 0.17, "shortest_distance_across_A": 3.76, "interface_dipole_eV": -0.27, "alignment": "straddling (type I), with the lower conduction edge in SnO and the higher valence edge in SnO"}, "standard_errors": {}, "definitions": {"valence_offset_eV": "The film's valence edge less the substrate's.", "conduction_offset_eV": "The film's conduction edge less the substrate's.", "work_of_separation_J_per_m2": "The energy to part the interface into two relaxed slabs, with the film still strained.", "shortest_distance_across_A": "The shortest distance between an atom of the substrate and one of the film.", "interface_dipole_eV": "How far joining raises the film's levels against the substrate's, from where a common vacuum level puts them."}, "search": ["the learned potential PET-MAD, with D3's dispersion, relaxed 32 placings, and has a work of separation of 0.23 J/m² for this one", "SnO ends, before relaxing and in one cell of its face, in Sn, O₂ at 1.2 Å, Sn at 2.3 Å", "KCl ends, before relaxing and in one cell of its face, in KCl, KCl at 3.1 Å"], "other_endings": [], "bonding": "shortest distance across 3.76 Å (K–Sn, the film's atom first); contacts within 1.17 times their covalent radii and 0.7 Å of both atoms' shortest: K–Sn 1.4 per nm² at 3.76 Å", "structure": {"cell_A": [[3.797, 7.594, 0.0], [-7.594, 3.797, 0.0], [0.0, 0.0, 56.0]], "symbols": "Sn O O Sn Sn O O Sn Sn O O Sn Sn O O Sn Sn O O Sn Sn O O Sn Sn O O Sn Sn O O Sn Sn O O Sn Sn O O Sn Sn O O Sn Sn O O Sn Sn O O Sn Sn O O Sn Sn O O Sn Sn O O Sn Sn O O Sn Sn O O Sn Sn O O Sn Sn O O Sn Sn O O Sn Sn O O Sn Sn O O Sn Sn O O Sn Sn O O Sn K Cl K Cl K Cl K Cl K Cl K Cl K Cl K Cl K Cl K Cl K Cl K Cl K Cl K Cl K Cl K Cl K Cl K Cl K Cl K Cl K Cl K Cl K Cl K Cl", "substrate_atoms": 100, "positions_from_the_learned_potential_A": [[-3.8, 5.7, 7.5], [-3.8, 3.8, 8.67], [-1.9, 5.7, 8.67], [-1.9, 3.8, 9.82], [-3.8, 5.7, 12.41], [-3.8, 3.8, 13.56], [-1.9, 5.7, 13.56], [-1.9, 3.8, 14.71], [-3.8, 5.7, 17.18], [-3.8, 3.8, 18.33], [-1.9, 5.7, 18.33], [-1.9, 3.8, 19.48], [-3.8, 5.7, 21.95], [-3.8, 3.8, 23.1], [-1.9, 5.7, 23.1], [-1.9, 3.8, 24.25], [-3.81, 5.69, 26.85], [-3.83, 3.8, 28.02], [-1.89, 5.69, 27.94], [-1.9, 3.82, 29.16], [-3.8, 9.5, 7.5], [-3.8, 7.6, 8.67], [-1.9, 9.5, 8.67], [-1.9, 7.6, 9.82], [-3.8, 9.49, 12.41], [-3.8, 7.59, 13.56], [-1.9, 9.49, 13.56], [-1.9, 7.59, 14.71], [-3.8, 9.49, 17.18], [-3.8, 7.59, 18.33], [-1.9, 9.49, 18.33], [-1.9, 7.59, 19.48], [-3.8, 9.49, 21.95], [-3.8, 7.59, 23.1], [-1.9, 9.49, 23.1], [-1.9, 7.59, 24.25], [-3.79, 9.46, 26.85], [-3.8, 7.56, 28.04], [-1.9, 9.45, 28.02], [-1.88, 7.56, 29.16], [-0.0, 1.9, 7.5], [-0.01, 0.0, 8.67], [-5.7, 5.7, 8.67], [-5.7, 3.8, 9.82], [-0.0, 1.9, 12.41], [0.0, 0.0, 13.56], [-5.7, 5.7, 13.56], [-5.7, 3.8, 14.71], [-0.0, 1.9, 17.18], [0.0, 0.0, 18.33], [-5.7, 5.7, 18.33], [-5.7, 3.8, 19.48], [-0.0, 1.9, 21.95], [0.0, 0.0, 23.1], [-5.7, 5.7, 23.1], [-5.7, 3.8, 24.25], [0.01, 1.92, 26.85], [-3.8, 11.39, 27.95], [-5.71, 5.7, 28.03], [-5.72, 3.78, 29.16], [-0.0, 5.7, 7.5], [-0.01, 3.8, 8.67], [1.89, 5.7, 8.67], [1.89, 3.8, 9.82], [-0.0, 5.7, 12.41], [-0.0, 3.8, 13.56], [1.9, 5.7, 13.56], [1.9, 3.8, 14.71], [-0.0, 5.7, 17.18], [-0.0, 3.8, 18.33], [1.9, 5.7, 18.33], [1.9, 3.8, 19.48], [-0.0, 5.7, 21.95], [-0.0, 3.8, 23.1], [1.9, 5.7, 23.1], [1.9, 3.8, 24.25], [0.03, 5.69, 26.85], [0.01, 3.81, 28.04], [1.93, 5.68, 28.04], [-5.69, 7.58, 29.18], [-3.8, 1.9, 7.5], [-0.01, 7.6, 8.67], [-1.9, 1.9, 8.67], [1.89, 7.6, 9.82], [-0.0, 9.49, 12.41], [-0.0, 7.59, 13.56], [-1.9, 1.9, 13.56], [1.9, 7.59, 14.71], [-0.0, 9.49, 17.18], [-0.0, 7.59, 18.33], [-1.9, 1.9, 18.33], [1.9, 7.59, 19.48], [-0.0, 9.49, 21.95], [-0.0, 7.59, 23.1], [-1.9, 1.9, 23.1], [1.9, 7.59, 24.25], [0.01, 9.49, 26.87], [0.04, 7.58, 28.01], [-1.89, 1.93, 28.02], [1.93, 7.6, 29.16], [-0.88, 2.75, 48.47], [0.06, 9.4, 48.5], [0.07, 9.4, 45.35], [-0.88, 2.75, 45.35], [-0.88, 2.75, 42.2], [0.06, 9.39, 42.2], [0.06, 9.39, 39.06], [-0.88, 2.75, 39.06], [-0.89, 2.75, 35.91], [0.06, 9.4, 35.91], [0.06, 9.4, 32.78], [-0.88, 2.75, 32.79], [1.01, 6.55, 48.47], [-1.83, 5.6, 48.5], [-1.83, 5.6, 45.35], [1.02, 6.55, 45.35], [1.01, 6.55, 42.2], [-1.83, 5.6, 42.2], [-1.83, 5.6, 39.06], [1.01, 6.55, 39.06], [1.01, 6.55, 35.91], [-1.83, 5.6, 35.89], [-1.84, 5.61, 32.71], [1.0, 6.54, 32.8], [-4.68, 4.65, 48.47], [-3.73, 11.3, 48.5], [-3.73, 11.3, 45.35], [-4.68, 4.65, 45.35], [-4.68, 4.65, 42.2], [-3.73, 11.29, 42.2], [-3.73, 11.29, 39.06], [-4.68, 4.65, 39.06], [-4.68, 4.65, 35.91], [-3.73, 11.3, 35.89], [-3.74, 11.31, 32.7], [-4.67, 4.67, 32.8], [-2.78, 8.45, 48.47], [-5.63, 7.5, 48.5], [-5.62, 7.5, 45.35], [-2.78, 8.45, 45.35], [-2.78, 8.44, 42.2], [-5.63, 7.49, 42.2], [-5.63, 7.49, 39.06], [-2.78, 8.44, 39.06], [-2.78, 8.45, 35.92], [-5.63, 7.5, 35.97], [-5.64, 7.5, 32.89], [-2.8, 8.47, 32.81]], "relaxed_positions_A": [[-3.8, 5.7, 7.5], [-3.8, 3.8, 8.67], [-1.9, 5.7, 8.67], [-1.9, 3.8, 9.82], [-3.8, 5.7, 12.41], [-3.8, 3.8, 13.56], [-1.9, 5.7, 13.56], [-1.9, 3.8, 14.71], [-3.8, 5.7, 17.18], [-3.8, 3.8, 18.33], [-1.9, 5.7, 18.33], [-1.9, 3.8, 19.48], [-3.8, 5.7, 21.95], [-3.8, 3.8, 23.1], [-1.9, 5.7, 23.1], [-1.9, 3.8, 24.25], [-3.81, 5.69, 26.8], [-3.83, 3.8, 27.96], [-1.89, 5.69, 27.9], [-1.9, 3.82, 29.11], [-3.8, 9.5, 7.5], [-3.8, 7.6, 8.67], [-1.9, 9.5, 8.67], [-1.9, 7.6, 9.82], [-3.8, 9.49, 12.41], [-3.8, 7.59, 13.56], [-1.9, 9.49, 13.56], [-1.9, 7.59, 14.71], [-3.8, 9.49, 17.18], [-3.8, 7.59, 18.33], [-1.9, 9.49, 18.33], [-1.9, 7.59, 19.48], [-3.8, 9.49, 21.95], [-3.8, 7.59, 23.1], [-1.9, 9.49, 23.1], [-1.9, 7.59, 24.25], [-3.8, 9.47, 26.8], [-3.8, 7.57, 27.98], [-1.9, 9.46, 27.95], [-1.88, 7.56, 29.1], [-0.0, 1.9, 7.5], [-0.01, 0.0, 8.67], [-5.7, 5.7, 8.67], [-5.7, 3.8, 9.82], [0.0, 1.9, 12.41], [0.0, 0.0, 13.56], [-5.7, 5.7, 13.56], [-5.7, 3.8, 14.71], [0.0, 1.9, 17.18], [0.0, 0.0, 18.33], [-5.7, 5.7, 18.33], [-5.7, 3.8, 19.48], [0.0, 1.9, 21.95], [0.0, 0.0, 23.1], [-5.7, 5.7, 23.1], [-5.7, 3.8, 24.25], [0.0, 1.92, 26.8], [-3.8, 11.39, 27.9], [-5.71, 5.7, 27.98], [-5.72, 3.78, 29.11], [-0.0, 5.7, 7.5], [-0.01, 3.8, 8.67], [1.89, 5.7, 8.67], [1.89, 3.8, 9.82], [0.0, 5.7, 12.41], [0.0, 3.8, 13.56], [1.9, 5.7, 13.56], [1.9, 3.8, 14.71], [0.0, 5.7, 17.18], [0.0, 3.8, 18.33], [1.9, 5.7, 18.33], [1.9, 3.8, 19.48], [0.0, 5.7, 21.95], [0.0, 3.8, 23.1], [1.9, 5.7, 23.1], [1.9, 3.8, 24.25], [0.03, 5.69, 26.8], [0.01, 3.81, 27.98], [1.92, 5.68, 27.98], [-5.69, 7.59, 29.13], [-3.8, 1.9, 7.5], [-0.01, 7.6, 8.67], [-1.9, 1.9, 8.67], [1.89, 7.6, 9.82], [0.0, 9.49, 12.41], [0.0, 7.59, 13.56], [-1.9, 1.9, 13.56], [1.9, 7.59, 14.71], [0.0, 9.49, 17.18], [0.0, 7.59, 18.33], [-1.9, 1.9, 18.33], [1.9, 7.59, 19.48], [0.0, 9.49, 21.95], [0.0, 7.59, 23.1], [-1.9, 1.9, 23.1], [1.9, 7.59, 24.25], [0.0, 9.49, 26.8], [0.04, 7.59, 27.95], [-1.89, 1.93, 27.95], [1.93, 7.6, 29.11], [-0.89, 2.76, 48.47], [0.06, 9.4, 48.5], [0.07, 9.4, 45.35], [-0.88, 2.76, 45.35], [-0.89, 2.75, 42.21], [0.06, 9.4, 42.21], [0.06, 9.4, 39.06], [-0.89, 2.75, 39.06], [-0.89, 2.75, 35.91], [0.06, 9.4, 35.91], [0.06, 9.4, 32.79], [-0.87, 2.74, 32.76], [1.01, 6.55, 48.47], [-1.83, 5.61, 48.5], [-1.83, 5.61, 45.35], [1.02, 6.56, 45.35], [1.01, 6.55, 42.21], [-1.83, 5.6, 42.21], [-1.83, 5.6, 39.06], [1.01, 6.55, 39.06], [1.01, 6.55, 35.92], [-1.83, 5.6, 35.9], [-1.84, 5.61, 32.76], [1.0, 6.54, 32.77], [-4.68, 4.66, 48.47], [-3.73, 11.3, 48.5], [-3.73, 11.3, 45.35], [-4.68, 4.66, 45.35], [-4.68, 4.65, 42.21], [-3.73, 11.3, 42.21], [-3.73, 11.3, 39.06], [-4.68, 4.65, 39.06], [-4.68, 4.65, 35.92], [-3.73, 11.3, 35.9], [-3.73, 11.3, 32.76], [-4.66, 4.67, 32.78], [-2.78, 8.45, 48.47], [-5.63, 7.5, 48.5], [-5.62, 7.5, 45.35], [-2.78, 8.45, 45.35], [-2.78, 8.45, 42.21], [-5.63, 7.5, 42.21], [-5.63, 7.5, 39.06], [-2.78, 8.45, 39.06], [-2.78, 8.45, 35.92], [-5.63, 7.5, 35.96], [-5.63, 7.5, 32.89], [-2.8, 8.47, 32.79]], "largest_force_eV_per_A": 0.063}, "notes_on_the_results": {"warnings": ["r²SCAN all but closes SnO's gap, so its edges are less sure."]}, "run_times": ["structure search with the learned potential PET-MAD and D3 (148 atoms): 415 s on 16 vCPUs (AMD EPYC).", "r²SCAN+rVV10 potentials and edges of a bulk crystal in our DFT code, 2 runs (2 to 4 atoms): 7 to 8 s each on 16 vCPUs (AMD EPYC, Intel Xeon).", "HSE06 band edges of a bulk crystal in our DFT code, 2 runs (2 to 4 atoms): 7 to 8 s each on 16 vCPUs (AMD EPYC).", "r²SCAN+rVV10 relaxation of a slab in our DFT code, 3 runs (48 to 148 atoms): 25 to 137 s each on 16 vCPUs (AMD EPYC, Intel Xeon).", "r²SCAN+rVV10 single point of a slab in our DFT code (148 atoms): 140 s on 60 vCPUs (AMD EPYC).", "r²SCAN+rVV10 single point of a slab in our DFT code, 2 runs (48 to 100 atoms): 29 to 109 s each on 16 vCPUs (AMD EPYC)."]}